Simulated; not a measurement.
{"material": "R-3m RbSmSe₂(11-20) on P-1 In₄Sn₃O₁₂(001)", "family": "junctions of semiconductors and insulators", "design": {"substrate": "In4Sn3O12", "film": "RbSmSe2", "fit": 1}, "method": "One abrupt interface between two stoichiometric slabs in vacuum, at 0 K, with the film strained to the substrate. Indices are on the axes of each space group's standard setting. Each crystal was relaxed beforehand in r²SCAN+rVV10 in VASP. The learned potential PET-MAD ranked its faces and endings, and with D3 chose the arrangement, and but for magnetic metals and some other magnets set the film's thinning and inner displacements and each slab's far face, which DFT holds as they are. r²SCAN+rVV10 in our DFT code (PAW, 480 eV, dipole correction) relaxed up to 6 Å on each side of the interface, and the same atoms of each slab alone, for up to three pairs of endings. The values are those of the pair with the highest work of separation less the cost of its two cuts, which is the potential's less what the bare slabs gain in DFT. Band edges are those of the unstrained bulk crystals in HSE06, plus any spin–orbit shift from r²SCAN in VASP, lined up by the atoms' potentials in each slab's middle, and followed to the interface along any field there.", "check_against_measurements": {"summary": "The valence offsets were compared with published measurements on 103 pairs, whatever face was measured, and the conduction offsets on 40, many of them derived from measured gaps. They were 0.91 and 0.93 eV off (root mean square). Half of the valence offsets were within 0.38 eV, but 19 missed by over 1 eV, and the worst by 3.9 eV. Sorted afterwards, those with a face that is said to be made neutral by a partly filled plane, or with a warning of a field, did no better than predicting no change, and those with a gap of over 6 eV were about 1.2 eV off. The work and the dipole are unchecked. About a fifth of the library was added after this comparison: most of its magnets, ordered alloys and semimetals, every crystal of over 24 atoms, and those with Pr, Nd or a noble gas.", "properties": {"valence offset": {"bar": "missed, with a mean error in a change of 0.92 eV, against a bar of 0.35 and 1.76 for predicting no change", "least_change_taken_as_resolved": "0.95 eV"}, "conduction offset": {"bar": "missed, with a mean error in a change of 0.70 eV, against a bar of 0.35 and 1.42 for predicting no change", "least_change_taken_as_resolved": "0.95 eV"}}}, "known_limit": "Where our DFT code holds a lanthanide's 4f shell in the core, it uses pslibrary's PAW files with an added f projector. That projector was set by agreement with VASP, so a repeat in VASP isn't wholly independent.", "warnings": ["The 4f electrons of Sm are held in the core, as for a trivalent atom, by pslibrary's PAW files with an added f projector that was set by agreement with VASP.", "Only those faces of In₄Sn₃O₁₂ that have small cells were tried, so it may have one of lower energy.", "In₄Sn₃O₁₂ is an ordered cell, which stands for a crystal whose mixed atoms are usually disordered.", "Nothing tests how far the two crystals would react in time, or whether this interface could be grown. Other faces, endings or oxygen contents can give very different values."], "caution": "Some of these results are doubtful; see the notes after them.", "substrate": {"formula": "In4Sn3O12", "space_group": "P-1", "lattice_lengths_A": [6.178, 6.266, 12.492], "face": "(001)", "cells_in_the_ending": 1, "outer_planes_before_relaxing": "InO, O at 0.5 Å, SnO at 1.3 Å, InO₂ at 1.9 Å (the cut goes through a plane of InO₂, and leaves it partly filled, with InO)", "on_the_relaxed_bare_face": "each element's outermost atom lies at a depth of 0.0 Å for O, 0.6 Å for In and 1.4 Å for Sn", "hse06_gap_eV": 2.78, "r2scan_rvv10_gap_without_spin_orbit_coupling_eV": 1.78, "spin_orbit_coupling_included": true, "bare_ionisation_energy_eV": 8.51, "bare_electron_affinity_eV": 5.73}, "film": {"formula": "RbSmSe2", "space_group": "R-3m", "lattice_lengths_A": [4.289, 4.289, 23.726], "face": "(11-20)", "cells_in_the_ending": 1, "outer_planes_before_relaxing": "RbSmSe₂, RbSmSe₂ at 2.1 Å", "on_the_relaxed_bare_face": "each element's outermost atom lies at a depth of 0.0 Å for Rb, 0.2 Å for Se and 0.7 Å for Sm", "note": "The lattice lengths are the unstrained crystal's, and the bare levels the strained film's.", "hse06_gap_eV": 2.51, "r2scan_rvv10_gap_without_spin_orbit_coupling_eV": 2.19, "spin_orbit_coupling_included": true, "bare_ionisation_energy_eV": 4.91, "bare_electron_affinity_eV": 2.4}, "fit": "2 cells of RbSmSe₂(11-20) on 3 of In₄Sn₃O₁₂(001), with [1-10-1] along [110], in 114.6 Å² and 300 atoms; the film is strained by +0.3% and −2.8% in the plane and +1.0% along its normal", "values": {"valence_offset_eV": 2.64, "conduction_offset_eV": 2.37, "work_of_separation_J_per_m2": 1.42, "shortest_distance_across_A": 2.23, "interface_dipole_eV": -0.96, "alignment": "staggered (type II), with the lower conduction edge in In₄Sn₃O₁₂ and the higher valence edge in RbSmSe₂"}, "standard_errors": {"valence_offset_eV": 0.2, "conduction_offset_eV": 0.2, "interface_dipole_eV": 0.2}, "definitions": {"valence_offset_eV": "The film's valence edge less the substrate's.", "conduction_offset_eV": "The film's conduction edge less the substrate's.", "work_of_separation_J_per_m2": "The energy to part the interface into two relaxed slabs, with the film still strained.", "shortest_distance_across_A": "The shortest distance between an atom of the substrate and one of the film.", "interface_dipole_eV": "How far joining raises the film's levels against the substrate's, from where a common vacuum level puts them.", "standard_errors": "Rough allowances for tied endings, a field in a slab, charge in r²SCAN's bands or a semimetal's gap on the k-mesh. They aren't statistical, and leave out the method's own error."}, "search": ["the learned potential PET-MAD, with D3's dispersion, relaxed 30 placings of 3 pairs of endings, and has a work of separation of 1.54 J/m² for this one", "In₄Sn₃O₁₂ ends, before relaxing and in one cell of its face, in InO, O at 0.5 Å, SnO at 1.3 Å, InO₂ at 1.9 Å (the cut goes through a plane of InO₂, and leaves it partly filled, with InO)", "RbSmSe₂ ends, before relaxing and in one cell of its face, in RbSmSe₂, RbSmSe₂ at 2.1 Å", "the potential has no spin, and was given Y in place of Sm"], "other_endings": ["in the same DFT with In₄Sn₃O₁₂ ending in SnO₂, InO at 0.6 Å, O at 1.4 Å, InO at 1.9 Å, which ranks 0.22 J/m² behind: valence offset +2.23 eV, conduction offset +1.97 eV, dipole −1.02 eV and work of separation 1.08 J/m², with a bare ionisation energy of 8.17 eV for In₄Sn₃O₁₂ and Sm–O nearest across (its joined cell's furthest atom, of O, moved 1.52 Å; less sure, for a rearranged joined cell and the start of a reaction or of mixing)", "in the same DFT with In₄Sn₃O₁₂ ending in InO₂, SnO at 0.7 Å, O at 1.5 Å, InO at 1.9 Å, which ranks 0.42 J/m² behind: valence offset +2.31 eV, conduction offset +2.04 eV, dipole −1.04 eV and work of separation 1.01 J/m², with a bare ionisation energy of 8.27 eV for In₄Sn₃O₁₂ and Sm–O nearest across (its joined cell's furthest atom, of Sm, moved 0.54 Å)"], "bonding": "shortest distance across 2.23 Å (Sm–O, the film's atom first); contacts within 1.17 times their covalent radii and 0.7 Å of both atoms' shortest: Sm–O 3.5 per nm² at 2.23–2.80 Å, Se–In 3.5 per nm² at 2.53–2.80 Å, Rb–O 4.4 per nm² at 2.67–3.16 Å, Rb–Sn 0.9 per nm² at 3.31 Å", "structure": {"cell_A": [[5.167, 6.184, 0.0], [-13.366, 6.184, 0.0], [0.0, 0.0, 56.0]], "symbols": "O Sn O O In O In O Sn O O O O Sn O In O In O O Sn O O In O O Sn In O O O O In Sn O O In O O Sn O O In O In O Sn O O O O Sn O In O In O O Sn O O In O O Sn In O O O O In Sn O O In O O Sn O O In O In O Sn O O O O Sn O In O In O O Sn O O In O O Sn In O O O O In Sn O O In O O Sn O O In O In O Sn O O O O Sn O In O In O O Sn O O In O O Sn In O O O O In Sn O O In O O Sn O O In O In O Sn O O O O Sn O In O In O O Sn O O In O O Sn In O O O O In Sn O O In O O Sn O O In O In O Sn O O O O Sn O In O In O O Sn O O In O O Sn In O O O O In Sn O O In O Rb Sm Se Se Rb Sm Se Se Rb Sm Se Se Rb Sm Se Se Rb Sm Se Se Rb Sm Se Se Rb Sm Se Se Rb Sm Se Se Rb Sm Se Se Rb Sm Se Se Rb Sm Se Se Rb Sm Se Se Rb Sm Se Se Rb Sm Se Se Rb Sm Se Se Rb Sm Se Se Rb Sm Se Se Rb Sm Se Se", "substrate_atoms": 228, "positions_from_the_learned_potential_A": [[-9.26, 6.32, 6.59], [-3.0, 8.09, 7.33], [-7.56, 3.78, 7.48], [-4.88, 8.78, 7.36], [-9.96, 4.72, 7.76], [-11.8, 5.73, 8.14], [-5.89, 7.66, 8.93], [-1.86, 7.79, 8.97], [-7.79, 10.64, 9.32], [-8.8, 5.1, 9.49], [-5.99, 9.73, 9.59], [-4.29, 7.72, 10.44], [-6.66, 6.22, 10.55], [-2.49, 6.83, 10.68], [-7.44, 3.48, 11.08], [-4.44, 9.8, 11.13], [-9.84, 5.56, 11.93], [-5.51, 6.76, 12.23], [-5.78, 8.9, 12.5], [-1.88, 7.4, 12.57], [-7.69, 9.38, 13.01], [-7.47, 11.39, 13.38], [-3.45, 9.75, 13.63], [-8.81, 5.77, 13.82], [-4.48, 7.01, 14.14], [-6.87, 9.11, 14.89], [-4.79, 8.86, 14.95], [-11.94, 5.59, 15.43], [-10.05, 4.69, 15.6], [-1.66, 6.21, 15.61], [-5.54, 7.51, 16.5], [-3.33, 9.03, 16.51], [-1.44, 8.13, 16.68], [-8.59, 4.86, 17.16], [-7.51, 10.79, 17.22], [-2.72, 6.71, 17.97], [-4.57, 7.95, 18.29], [-4.76, 10.16, 18.48], [-6.92, 8.52, 18.73], [-6.7, 10.53, 19.1], [-5.32, 6.32, 19.54], [-7.59, 4.83, 19.61], [-1.69, 6.97, 19.88], [-3.55, 8.16, 20.19], [-3.77, 10.1, 20.96], [-5.95, 10.27, 21.02], [-4.7, 6.85, 21.47], [-6.71, 7.51, 21.57], [-9.05, 6.0, 21.62], [-7.41, 3.95, 22.57], [-4.58, 8.62, 22.62], [-6.59, 9.29, 22.72], [-11.52, 5.86, 23.16], [-7.52, 6.03, 23.23], [-1.57, 7.97, 24.0], [-3.43, 9.17, 24.31], [-8.87, 5.13, 24.57], [-5.98, 9.81, 24.64], [-10.8, 5.62, 25.09], [-4.35, 7.58, 25.51], [-12.74, 6.05, 25.7], [-6.74, 8.2, 25.83], [-2.48, 9.39, 26.26], [-9.98, 5.13, 26.98], [-7.95, 5.09, 26.8], [-3.78, 7.85, 27.65], [-1.86, 7.1, 27.49], [-5.82, 8.5, 27.65], [-3.69, 9.55, 29.02], [-7.3, 11.48, 28.44], [-5.58, 10.35, 28.74], [-6.69, 7.19, 29.07], [-4.75, 6.58, 29.3], [-6.91, 9.06, 29.99], [-7.59, 4.25, 30.41], [-1.45, 6.42, 30.49], [3.1, 6.32, 6.59], [-9.17, 8.09, 7.33], [-8.57, 9.96, 7.48], [-11.06, 8.78, 7.36], [2.4, 4.72, 7.76], [0.56, 5.73, 8.14], [-12.07, 7.66, 8.93], [-8.04, 7.79, 8.97], [-0.6, 4.45, 9.32], [3.56, 5.1, 9.49], [1.19, 3.54, 9.59], [-10.47, 7.72, 10.44], [-12.84, 6.22, 10.55], [-8.67, 6.83, 10.68], [-8.45, 9.67, 11.08], [2.75, 3.62, 11.13], [2.52, 5.56, 11.93], [-11.69, 6.76, 12.23], [1.41, 2.71, 12.5], [-8.06, 7.4, 12.57], [-0.5, 3.19, 13.01], [-0.28, 5.2, 13.38], [-9.63, 9.75, 13.63], [3.54, 5.77, 13.82], [-10.65, 7.01, 14.14], [0.32, 2.93, 14.89], [-10.96, 8.86, 14.95], [0.42, 5.59, 15.43], [2.31, 4.69, 15.6], [-7.84, 6.21, 15.61], [-11.72, 7.51, 16.5], [-9.51, 9.03, 16.51], [-7.62, 8.13, 16.68], [3.76, 4.86, 17.16], [-0.33, 4.61, 17.22], [-8.9, 6.71, 17.97], [-10.74, 7.95, 18.29], [2.43, 3.97, 18.48], [0.27, 2.34, 18.73], [0.49, 4.35, 19.1], [-11.49, 6.32, 19.54], [-8.61, 11.01, 19.61], [-7.87, 6.97, 19.88], [-9.73, 8.16, 20.19], [-9.95, 10.1, 20.96], [1.24, 4.09, 21.02], [-10.88, 6.85, 21.47], [0.48, 1.33, 21.57], [3.3, 6.0, 21.62], [-8.42, 10.14, 22.57], [-10.76, 8.62, 22.62], [0.6, 3.1, 22.72], [0.83, 5.86, 23.16], [4.83, 6.03, 23.23], [-7.74, 7.97, 24.0], [-9.6, 9.17, 24.31], [3.49, 5.13, 24.57], [1.21, 3.63, 24.64], [1.6, 5.64, 25.04], [-10.47, 7.59, 25.52], [-0.35, 6.02, 25.58], [0.45, 2.04, 25.88], [-8.59, 9.47, 26.26], [2.38, 5.37, 26.92], [-8.9, 11.34, 27.01], [-9.85, 8.15, 27.57], [-8.07, 7.07, 27.53], [1.46, 2.47, 27.63], [-9.68, 10.14, 28.66], [-0.47, 5.12, 28.31], [1.58, 4.48, 28.7], [0.81, 1.2, 29.21], [-10.52, 7.23, 29.49], [0.47, 3.08, 29.96], [-8.36, 10.59, 30.26], [-7.82, 6.46, 30.58], [-3.08, 6.32, 6.59], [-1.98, 1.91, 7.33], [-1.38, 3.78, 7.48], [-3.87, 2.6, 7.36], [-3.78, 4.72, 7.76], [-5.62, 5.73, 8.14], [0.29, 7.66, 8.93], [-0.85, 1.6, 8.97], [-6.78, 4.45, 9.32], [-2.62, 5.1, 9.49], [-4.98, 3.54, 9.59], [-3.28, 1.54, 10.44], [-0.49, 6.22, 10.55], [3.69, 6.83, 10.68], [-1.26, 3.48, 11.08], [-3.43, 3.62, 11.13], [-3.66, 5.56, 11.93], [0.67, 6.76, 12.23], [-4.77, 2.71, 12.5], [-0.87, 1.21, 12.57], [-6.68, 3.19, 13.01], [-6.45, 5.2, 13.38], [-2.44, 3.56, 13.63], [-2.63, 5.77, 13.82], [1.7, 7.01, 14.14], [-5.86, 2.93, 14.89], [-3.77, 2.67, 14.95], [-5.76, 5.59, 15.43], [-3.87, 4.69, 15.6], [4.52, 6.21, 15.61], [0.64, 7.51, 16.5], [-2.32, 2.85, 16.51], [-0.43, 1.95, 16.68], [-2.41, 4.86, 17.16], [-6.5, 4.61, 17.22], [3.46, 6.71, 17.97], [-3.55, 1.77, 18.29], [-3.75, 3.97, 18.48], [-0.74, 8.52, 18.73], [-5.68, 4.35, 19.1], [0.86, 6.32, 19.54], [-1.42, 4.83, 19.61], [-0.68, 0.78, 19.88], [-2.54, 1.98, 20.19], [-2.76, 3.92, 20.96], [-4.93, 4.09, 21.02], [1.47, 6.85, 21.47], [-0.53, 7.51, 21.57], [-2.87, 6.0, 21.62], [-1.23, 3.95, 22.57], [-3.57, 2.44, 22.62], [-5.58, 3.1, 22.72], [-5.35, 5.86, 23.16], [-1.34, 6.03, 23.23], [-0.55, 1.79, 24.0], [-2.42, 2.99, 24.31], [-2.69, 5.13, 24.57], [-4.97, 3.63, 24.64], [-4.62, 5.61, 25.06], [1.81, 7.64, 25.5], [-6.53, 5.99, 25.67], [-0.56, 8.22, 25.84], [-1.47, 3.19, 26.31], [-3.8, 5.19, 26.97], [-1.76, 5.14, 26.72], [-2.73, 1.77, 27.65], [-0.81, 0.92, 27.84], [-4.79, 2.46, 27.65], [-2.81, 3.46, 29.16], [-6.72, 5.04, 28.49], [-4.68, 4.38, 28.79], [-0.41, 7.24, 28.98], [1.52, 6.65, 29.27], [-5.85, 2.74, 30.12], [-1.25, 4.29, 30.21], [-13.08, 6.36, 30.83], [-5.51, 7.45, 49.41], [-10.14, 7.44, 48.65], [-10.07, 4.77, 49.16], [3.16, 3.93, 49.16], [-7.56, 10.54, 47.08], [-8.09, 4.35, 47.15], [1.13, 1.46, 46.92], [-8.06, 7.24, 46.91], [-5.51, 7.45, 44.81], [-10.14, 7.44, 44.8], [-4.87, 10.75, 44.89], [3.12, 4.14, 44.89], [-7.56, 10.54, 42.78], [-8.09, 4.35, 42.78], [-12.09, 7.59, 42.78], [-8.2, 7.31, 42.78], [-5.51, 7.45, 40.61], [-10.14, 7.44, 40.61], [-4.87, 10.68, 40.61], [3.12, 4.22, 40.61], [-7.56, 10.54, 38.45], [-8.09, 4.35, 38.45], [-12.09, 7.59, 38.45], [-8.2, 7.31, 38.45], [-5.56, 7.46, 36.32], [-10.14, 7.47, 36.22], [-4.93, 10.75, 36.41], [3.16, 4.17, 36.37], [-7.52, 10.6, 34.03], [-8.16, 4.44, 34.32], [-12.0, 7.62, 34.17], [-8.14, 7.25, 34.2], [-5.36, 7.42, 32.05], [-9.7, 7.15, 31.52], [-4.75, 10.61, 32.05], [-10.17, 10.0, 32.03], [-1.41, 1.26, 49.41], [-0.88, 7.44, 48.65], [-0.81, 4.77, 49.16], [-6.11, 3.93, 49.16], [-3.46, 4.35, 47.08], [1.18, 4.35, 47.15], [-2.97, 7.65, 46.92], [1.21, 7.24, 46.91], [-1.41, 1.26, 44.81], [-0.88, 7.44, 44.8], [-0.77, 4.57, 44.89], [-6.15, 4.14, 44.89], [-3.46, 4.36, 42.78], [1.17, 4.35, 42.78], [-2.82, 7.59, 42.78], [1.07, 7.31, 42.78], [-1.41, 1.27, 40.61], [-0.88, 7.44, 40.61], [-0.77, 4.49, 40.61], [-6.15, 4.22, 40.61], [-3.46, 4.36, 38.45], [1.17, 4.35, 38.45], [-2.82, 7.59, 38.45], [1.07, 7.31, 38.45], [-1.35, 1.27, 36.15], [-0.87, 7.41, 36.33], [-0.74, 4.55, 36.41], [-6.17, 4.13, 36.46], [-3.56, 4.36, 34.58], [1.25, 4.2, 34.19], [-2.89, 7.68, 34.29], [1.07, 7.19, 34.2], [-2.06, 1.21, 31.58], [-0.96, 7.58, 32.24], [-1.09, 4.4, 32.75], [-6.02, 4.26, 32.56]], "relaxed_positions_A": [[-9.26, 6.32, 6.59], [-3.0, 8.09, 7.33], [-7.56, 3.78, 7.48], [-4.88, 8.78, 7.36], [-9.96, 4.72, 7.76], [-11.8, 5.73, 8.14], [-5.89, 7.66, 8.93], [-1.86, 7.79, 8.97], [-7.79, 10.64, 9.32], [-8.8, 5.1, 9.49], [-5.99, 9.73, 9.59], [-4.29, 7.72, 10.44], [-6.66, 6.22, 10.55], [-2.49, 6.83, 10.68], [-7.44, 3.48, 11.08], [-4.44, 9.8, 11.13], [-9.84, 5.56, 11.93], [-5.51, 6.76, 12.23], [-5.78, 8.9, 12.5], [-1.88, 7.4, 12.57], [-7.69, 9.38, 13.01], [-7.47, 11.39, 13.38], [-3.45, 9.75, 13.63], [-8.81, 5.77, 13.82], [-4.48, 7.01, 14.14], [-6.87, 9.11, 14.89], [-4.79, 8.86, 14.95], [-11.94, 5.59, 15.43], [-10.05, 4.69, 15.6], [-1.66, 6.21, 15.61], [-5.54, 7.51, 16.5], [-3.33, 9.03, 16.51], [-1.44, 8.13, 16.68], [-8.59, 4.86, 17.16], [-7.51, 10.79, 17.22], [-2.72, 6.71, 17.97], [-4.57, 7.95, 18.29], [-4.76, 10.16, 18.48], [-6.92, 8.52, 18.73], [-6.7, 10.53, 19.1], [-5.32, 6.32, 19.54], [-7.59, 4.83, 19.61], [-1.69, 6.97, 19.88], [-3.55, 8.16, 20.19], [-3.77, 10.1, 20.96], [-5.95, 10.27, 21.02], [-4.7, 6.85, 21.47], [-6.71, 7.51, 21.57], [-9.05, 6.0, 21.62], [-7.41, 3.95, 22.57], [-4.58, 8.62, 22.62], [-6.59, 9.29, 22.72], [-11.52, 5.86, 23.16], [-7.52, 6.03, 23.23], [-1.57, 7.97, 24.0], [-3.43, 9.17, 24.31], [-8.87, 5.13, 24.57], [-5.98, 9.81, 24.64], [-10.79, 5.62, 25.11], [-4.35, 7.58, 25.5], [-12.73, 6.04, 25.67], [-6.74, 8.19, 25.86], [-2.45, 9.4, 26.23], [-9.97, 5.15, 26.98], [-7.94, 5.08, 26.86], [-3.76, 7.87, 27.67], [-1.85, 7.11, 27.49], [-5.79, 8.52, 27.65], [-3.6, 9.67, 28.89], [-7.28, 11.5, 28.41], [-5.56, 10.38, 28.78], [-6.66, 7.21, 29.09], [-4.7, 6.63, 29.31], [-6.89, 9.08, 29.97], [-7.56, 4.27, 30.44], [-1.45, 6.44, 30.45], [3.1, 6.32, 6.59], [-9.17, 8.09, 7.33], [-8.57, 9.96, 7.48], [-11.06, 8.78, 7.36], [2.4, 4.72, 7.76], [0.56, 5.73, 8.14], [-12.07, 7.66, 8.93], [-8.04, 7.79, 8.97], [-0.6, 4.45, 9.32], [3.56, 5.1, 9.49], [1.19, 3.54, 9.59], [-10.47, 7.72, 10.44], [-12.84, 6.22, 10.55], [-8.67, 6.83, 10.68], [-8.45, 9.67, 11.08], [2.75, 3.62, 11.13], [2.52, 5.56, 11.93], [-11.69, 6.76, 12.23], [1.41, 2.71, 12.5], [-8.06, 7.4, 12.57], [-0.5, 3.19, 13.01], [-0.28, 5.2, 13.38], [-9.63, 9.75, 13.63], [3.54, 5.77, 13.82], [-10.65, 7.01, 14.14], [0.32, 2.93, 14.89], [-10.96, 8.86, 14.95], [0.42, 5.59, 15.43], [2.31, 4.69, 15.6], [-7.84, 6.21, 15.61], [-11.72, 7.51, 16.5], [-9.51, 9.03, 16.51], [-7.62, 8.13, 16.68], [3.76, 4.86, 17.16], [-0.33, 4.61, 17.22], [-8.9, 6.71, 17.97], [-10.74, 7.95, 18.29], [2.43, 3.97, 18.48], [0.27, 2.34, 18.73], [0.49, 4.35, 19.1], [-11.49, 6.32, 19.54], [-8.61, 11.01, 19.61], [-7.87, 6.97, 19.88], [-9.73, 8.16, 20.19], [-9.95, 10.1, 20.96], [1.24, 4.09, 21.02], [-10.88, 6.85, 21.47], [0.48, 1.33, 21.57], [3.3, 6.0, 21.62], [-8.42, 10.14, 22.57], [-10.76, 8.62, 22.62], [0.6, 3.1, 22.72], [0.83, 5.86, 23.16], [4.83, 6.03, 23.23], [-7.74, 7.97, 24.0], [-9.6, 9.17, 24.31], [3.49, 5.13, 24.57], [1.21, 3.63, 24.64], [1.6, 5.64, 25.06], [-10.47, 7.59, 25.5], [-0.36, 6.0, 25.56], [0.44, 2.03, 25.89], [-8.57, 9.48, 26.24], [2.41, 5.39, 26.92], [-8.87, 11.34, 27.02], [-9.82, 8.16, 27.58], [-8.04, 7.09, 27.53], [1.5, 2.51, 27.61], [-9.64, 10.16, 28.65], [-0.42, 5.15, 28.31], [1.62, 4.51, 28.74], [0.85, 1.22, 29.19], [-10.49, 7.23, 29.45], [0.49, 3.09, 29.95], [-8.34, 10.6, 30.29], [-7.79, 6.47, 30.58], [-3.08, 6.32, 6.59], [-1.98, 1.91, 7.33], [-1.38, 3.78, 7.48], [-3.87, 2.6, 7.36], [-3.78, 4.72, 7.76], [-5.62, 5.73, 8.14], [0.29, 7.66, 8.93], [-0.85, 1.6, 8.97], [-6.78, 4.45, 9.32], [-2.62, 5.1, 9.49], [-4.98, 3.54, 9.59], [-3.28, 1.54, 10.44], [-0.49, 6.22, 10.55], [3.69, 6.83, 10.68], [-1.26, 3.48, 11.08], [-3.43, 3.62, 11.13], [-3.66, 5.56, 11.93], [0.67, 6.76, 12.23], [-4.77, 2.71, 12.5], [-0.87, 1.21, 12.57], [-6.68, 3.19, 13.01], [-6.45, 5.2, 13.38], [-2.44, 3.56, 13.63], [-2.63, 5.77, 13.82], [1.7, 7.01, 14.14], [-5.86, 2.93, 14.89], [-3.77, 2.67, 14.95], [-5.76, 5.59, 15.43], [-3.87, 4.69, 15.6], [4.52, 6.21, 15.61], [0.64, 7.51, 16.5], [-2.32, 2.85, 16.51], [-0.43, 1.95, 16.68], [-2.41, 4.86, 17.16], [-6.5, 4.61, 17.22], [3.46, 6.71, 17.97], [-3.55, 1.77, 18.29], [-3.75, 3.97, 18.48], [-0.74, 8.52, 18.73], [-5.68, 4.35, 19.1], [0.86, 6.32, 19.54], [-1.42, 4.83, 19.61], [-0.68, 0.78, 19.88], [-2.54, 1.98, 20.19], [-2.76, 3.92, 20.96], [-4.93, 4.09, 21.02], [1.47, 6.85, 21.47], [-0.53, 7.51, 21.57], [-2.87, 6.0, 21.62], [-1.23, 3.95, 22.57], [-3.57, 2.44, 22.62], [-5.58, 3.1, 22.72], [-5.35, 5.86, 23.16], [-1.34, 6.03, 23.23], [-0.55, 1.79, 24.0], [-2.42, 2.99, 24.31], [-2.69, 5.13, 24.57], [-4.97, 3.63, 24.64], [-4.62, 5.61, 25.09], [1.82, 7.63, 25.47], [-6.54, 5.98, 25.65], [-0.57, 8.21, 25.85], [-1.46, 3.2, 26.29], [-3.79, 5.2, 26.97], [-1.75, 5.14, 26.76], [-2.7, 1.78, 27.64], [-0.77, 0.95, 27.8], [-4.75, 2.45, 27.61], [-2.74, 3.52, 29.05], [-6.66, 5.1, 28.47], [-4.66, 4.39, 28.81], [-0.38, 7.28, 28.98], [1.56, 6.68, 29.29], [-5.81, 2.83, 30.02], [-1.23, 4.32, 30.21], [-13.03, 6.38, 30.8], [-5.5, 7.38, 49.59], [-10.14, 7.38, 48.83], [-10.06, 4.71, 49.34], [3.16, 3.87, 49.34], [-7.55, 10.48, 47.26], [-8.08, 4.29, 47.33], [1.14, 1.4, 47.1], [-8.05, 7.18, 47.1], [-5.5, 7.38, 44.99], [-10.13, 7.38, 44.98], [-4.86, 10.69, 45.07], [3.12, 4.08, 45.07], [-7.55, 10.48, 42.96], [-8.08, 4.29, 42.96], [-12.08, 7.53, 42.96], [-8.19, 7.25, 42.96], [-5.5, 7.39, 40.79], [-10.13, 7.38, 40.79], [-4.86, 10.62, 40.79], [3.12, 4.16, 40.79], [-7.55, 10.48, 38.63], [-8.08, 4.29, 38.63], [-12.08, 7.53, 38.63], [-8.19, 7.25, 38.63], [-5.57, 7.41, 36.5], [-10.13, 7.41, 36.37], [-4.96, 10.67, 36.49], [3.21, 4.13, 36.46], [-7.51, 10.53, 34.12], [-8.14, 4.37, 34.41], [-11.96, 7.54, 34.14], [-8.1, 7.22, 34.24], [-5.37, 7.35, 32.13], [-9.75, 7.17, 31.62], [-4.74, 10.53, 31.96], [-10.17, 10.09, 32.01], [-1.4, 1.2, 49.59], [-0.87, 7.38, 48.83], [-0.8, 4.71, 49.34], [-6.1, 3.87, 49.34], [-3.45, 4.29, 47.26], [1.18, 4.29, 47.33], [-2.96, 7.58, 47.1], [1.22, 7.18, 47.1], [-1.4, 1.2, 44.99], [-0.87, 7.38, 44.98], [-0.76, 4.51, 45.07], [-6.14, 4.08, 45.07], [-3.45, 4.3, 42.96], [1.18, 4.29, 42.96], [-2.81, 7.53, 42.96], [1.07, 7.25, 42.96], [-1.4, 1.2, 40.79], [-0.87, 7.38, 40.79], [-0.76, 4.43, 40.79], [-6.14, 4.16, 40.79], [-3.45, 4.3, 38.63], [1.18, 4.29, 38.63], [-2.81, 7.53, 38.63], [1.07, 7.25, 38.63], [-1.31, 1.19, 36.33], [-0.86, 7.37, 36.5], [-0.75, 4.46, 36.48], [-6.15, 4.11, 36.53], [-3.54, 4.31, 34.68], [1.24, 4.17, 34.32], [-2.93, 7.61, 34.38], [1.13, 7.16, 34.29], [-1.97, 1.23, 31.7], [-0.96, 7.48, 32.35], [-1.13, 4.4, 32.74], [-5.96, 4.2, 32.56]], "largest_force_eV_per_A": 0.044}, "notes_on_the_results": {"warnings": ["In₄Sn₃O₁₂'s bare levels, and so the dipole, are those of its partly filled plane, and may be far from a real surface's. So may the line-up, where the crystals hardly bond.", "In r²SCAN's narrower gaps the two crystals' bands overlap, so charge that passes between them may make the offsets too small."]}, "run_times": ["structure search with the learned potential PET-MAD and D3 (300 atoms): 1,732 s on 16 vCPUs (AMD EPYC).", "r²SCAN+rVV10 potentials and edges of a bulk crystal in our DFT code, 2 runs (4 to 38 atoms): 5 to 14 s each on 16 vCPUs (AMD EPYC).", "HSE06 band edges of a bulk crystal in our DFT code (38 atoms): 17 s on 60 vCPUs (AMD EPYC).", "HSE06 band edges of a bulk crystal in our DFT code (4 atoms): 21 s on 16 vCPUs (AMD EPYC).", "r²SCAN+rVV10 relaxation of a slab in our DFT code, 7 runs (72 to 300 atoms): 154 to 2,227 s each on 16 vCPUs (AMD EPYC, Intel Xeon).", "r²SCAN+rVV10 single point of a slab in our DFT code, 3 runs (300 atoms): 283 to 400 s each on 60 vCPUs (AMD EPYC).", "r²SCAN+rVV10 single point of a slab in our DFT code, 4 runs (72 to 228 atoms): 102 to 368 s each on 16 vCPUs (AMD EPYC, Intel Xeon)."]}